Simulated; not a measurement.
{"material": "P-4m2 AlInAs₂(112) [zincblende (110)] on P6₃/mmc WS₂(0001)", "family": "junctions of semiconductors and insulators", "design": {"substrate": "WS2", "film": "AlInAs2", "fit": 1}, "method": "One abrupt interface between two stoichiometric slabs in vacuum, at 0 K, with the film strained to the substrate. Indices are on the axes of each space group's standard setting. Each crystal was relaxed beforehand in r²SCAN+rVV10 in VASP. The learned potential PET-MAD ranked its faces and endings, and with D3 chose the arrangement, and but for magnetic metals and some other magnets set the film's thinning and inner displacements and each slab's far face, which DFT holds as they are. r²SCAN+rVV10 in our DFT code (PAW, 480 eV, dipole correction) relaxed up to 6 Å on each side of the interface, and the same atoms of each slab alone, for up to three pairs of endings. The values are those of the pair with the highest work of separation less the cost of its two cuts, which is the potential's less what the bare slabs gain in DFT. Band edges are those of the unstrained bulk crystals in HSE06, plus any spin–orbit shift from r²SCAN in VASP, lined up by the atoms' potentials in each slab's middle, and followed to the interface along any field there.", "check_against_measurements": {"summary": "The valence offsets were compared with published measurements on 103 pairs, whatever face was measured, and the conduction offsets on 40, many of them derived from measured gaps. They were 0.91 and 0.93 eV off (root mean square). Half of the valence offsets were within 0.38 eV, but 19 missed by over 1 eV, and the worst by 3.9 eV. Sorted afterwards, those with a face that is said to be made neutral by a partly filled plane, or with a warning of a field, did no better than predicting no change, and those with a gap of over 6 eV were about 1.2 eV off. The work and the dipole are unchecked. About a fifth of the library was added after this comparison: most of its magnets, ordered alloys and semimetals, every crystal of over 24 atoms, and those with Pr, Nd or a noble gas.", "properties": {"valence offset": {"bar": "missed, with a mean error in a change of 0.92 eV, against a bar of 0.35 and 1.76 for predicting no change", "least_change_taken_as_resolved": "0.95 eV"}, "conduction offset": {"bar": "missed, with a mean error in a change of 0.70 eV, against a bar of 0.35 and 1.42 for predicting no change", "least_change_taken_as_resolved": "0.95 eV"}}}, "warnings": ["AlInAs₂ is a small ordered cell, which stands for a crystal whose mixed atoms are usually disordered. Its gap and band edges may differ from a random one's by a few tenths of an eV.", "Nothing tests how far the two crystals would react in time, or whether this interface could be grown. Other faces, endings or oxygen contents can give very different values."], "substrate": {"formula": "WS2", "space_group": "P6_3/mmc", "lattice_lengths_A": [3.167, 3.167, 12.419], "face": "(0001)", "cells_in_the_ending": 1, "outer_planes_before_relaxing": "S, W at 1.6 Å", "on_the_relaxed_bare_face": "each element's outermost atom lies at a depth of 0.0 Å for S and 1.6 Å for W", "hse06_gap_eV": 1.5, "r2scan_rvv10_gap_without_spin_orbit_coupling_eV": 1.11, "spin_orbit_coupling_included": true, "bare_ionisation_energy_eV": 5.46, "bare_electron_affinity_eV": 3.95}, "film": {"formula": "AlInAs2", "space_group": "P-4m2", "lattice_lengths_A": [4.14, 4.14, 5.898], "face": "(112)", "cells_in_the_ending": 1, "outer_planes_before_relaxing": "AlInAs₂, AlInAs₂ at 2.2 Å", "on_the_relaxed_bare_face": "each element's outermost atom lies at a depth of 0.0 Å for As, 0.7 Å for In and 0.8 Å for Al", "note": "The lattice lengths are the unstrained crystal's, and the bare levels the strained film's.", "hse06_gap_eV": 1.4, "r2scan_rvv10_gap_without_spin_orbit_coupling_eV": 1.22, "spin_orbit_coupling_included": true, "bare_ionisation_energy_eV": 5.33, "bare_electron_affinity_eV": 3.93}, "fit": "2 cells of AlInAs₂(112) on 11 of WS₂(0001), with [11-1] along [5-4-10], in 95.6 Å² and 220 atoms; the film is strained by +2.2% and −3.9% in the plane and +1.0% along its normal", "values": {"valence_offset_eV": 0.1, "conduction_offset_eV": -0.0, "work_of_separation_J_per_m2": 0.24, "shortest_distance_across_A": 3.29, "interface_dipole_eV": -0.03, "alignment": "between types I and II, as the two conduction edges are nearly level"}, "standard_errors": {}, "definitions": {"valence_offset_eV": "The film's valence edge less the substrate's.", "conduction_offset_eV": "The film's conduction edge less the substrate's.", "work_of_separation_J_per_m2": "The energy to part the interface into two relaxed slabs, with the film still strained.", "shortest_distance_across_A": "The shortest distance between an atom of the substrate and one of the film.", "interface_dipole_eV": "How far joining raises the film's levels against the substrate's, from where a common vacuum level puts them."}, "search": ["the learned potential PET-MAD, with D3's dispersion, relaxed 32 placings, and has a work of separation of 0.27 J/m² for this one", "WS₂ ends, before relaxing and in one cell of its face, in S, W at 1.6 Å", "AlInAs₂ ends, before relaxing and in one cell of its face, in AlInAs₂, AlInAs₂ at 2.2 Å", "AlInAs₂'s indices are on its ordered cell's axes, and its (112) is the (110) face of its parent zincblende"], "other_endings": [], "bonding": "shortest distance across 3.29 Å (As–S, the film's atom first); contacts within 1.17 times their covalent radii and 0.7 Å of both atoms' shortest: none", "structure": {"cell_A": [[-1.584, 8.229, 0.0], [-11.086, -2.743, 0.0], [0.0, 0.0, 60.48]], "symbols": "S W S S W S S W S S W S S W S S W S S W S S W S S W S S W S S W S S W S S W S S W S S W S S W S S W S S W S S W S S W S S W S S W S S W S S W S S W S S W S S W S S W S S W S S W S S W S S W S S W S S W S S W S S W S S W S S W S S W S S W S S W S S W S S W S S W S As In Al As As In Al As As In Al As As In Al As As In Al As As In Al As As In Al As As In Al As As In Al As As In Al As As In Al As As In Al As As In Al As As In Al As As In Al As As In Al As As In Al As As In Al As As In Al As As In Al As As In Al As As In Al As", "substrate_atoms": 132, "positions_from_the_learned_potential_A": [[-7.92, 0.91, 7.07], [-9.5, 1.83, 8.63], [-7.92, 0.91, 10.2], [-9.5, 1.83, 13.25], [-7.92, 0.91, 14.81], [-9.5, 1.83, 16.37], [-7.92, 0.91, 19.46], [-9.5, 1.83, 21.02], [-7.92, 0.91, 22.58], [-9.5, 1.82, 25.62], [-7.92, 0.9, 27.19], [-9.51, 1.82, 28.76], [-9.5, 3.66, 7.07], [-11.09, 4.57, 8.63], [-9.5, 3.66, 10.2], [-11.09, 4.57, 13.25], [-9.5, 3.66, 14.81], [-11.09, 4.57, 16.37], [-9.5, 3.66, 19.46], [-11.09, 4.57, 21.02], [-9.5, 3.66, 22.58], [-11.09, 4.56, 25.62], [-9.51, 3.64, 27.19], [-11.09, 4.57, 28.76], [-4.75, 0.91, 7.07], [-6.34, 1.83, 8.63], [-4.75, 0.91, 10.2], [-6.33, 1.83, 13.25], [-4.75, 0.91, 14.81], [-6.33, 1.83, 16.37], [-4.75, 0.91, 19.46], [-6.33, 1.83, 21.02], [-4.75, 0.91, 22.58], [-6.33, 1.82, 25.62], [-4.75, 0.9, 27.19], [-6.34, 1.83, 28.74], [-6.33, 3.66, 7.07], [-7.92, 4.57, 8.63], [-6.33, 3.66, 10.2], [-7.92, 4.57, 13.25], [-6.33, 3.66, 14.81], [-7.92, 4.57, 16.37], [-6.33, 3.66, 19.46], [-7.92, 4.57, 21.02], [-6.33, 3.66, 22.58], [-7.92, 4.56, 25.62], [-6.33, 3.65, 27.18], [-7.92, 4.56, 28.72], [-7.92, 6.4, 7.07], [-7.92, -0.92, 8.63], [-7.92, 6.4, 10.2], [-7.92, -0.91, 13.25], [-7.92, 6.4, 14.81], [-7.92, -0.91, 16.37], [-7.92, 6.4, 19.46], [-7.92, -0.91, 21.02], [-7.92, 6.4, 22.58], [-7.92, -0.92, 25.62], [-7.92, 6.39, 27.18], [-7.92, -0.93, 28.75], [-1.58, 0.91, 7.07], [-3.17, 1.83, 8.63], [-1.58, 0.91, 10.2], [-3.17, 1.83, 13.25], [-1.58, 0.91, 14.81], [-3.17, 1.83, 16.37], [-1.58, 0.91, 19.46], [-3.17, 1.83, 21.02], [-1.58, 0.91, 22.58], [-3.17, 1.82, 25.63], [-1.59, 0.91, 27.19], [-3.18, 1.82, 28.76], [-3.17, 3.66, 7.07], [-4.75, 4.57, 8.63], [-3.17, 3.66, 10.2], [-4.75, 4.57, 13.25], [-3.17, 3.66, 14.81], [-4.75, 4.57, 16.37], [-3.17, 3.66, 19.46], [-4.75, 4.57, 21.02], [-3.17, 3.66, 22.58], [-4.74, 4.57, 25.63], [-3.17, 3.65, 27.2], [-4.76, 4.56, 28.77], [-4.75, 6.4, 7.07], [-4.75, -0.92, 8.63], [-4.75, 6.4, 10.2], [-4.75, -0.91, 13.25], [-4.75, 6.4, 14.81], [-4.75, -0.91, 16.37], [-4.75, 6.4, 19.46], [-4.75, -0.91, 21.02], [-4.75, 6.4, 22.58], [-4.75, -0.92, 25.63], [-4.75, 6.39, 27.2], [-4.76, -0.92, 28.77], [-9.5, -1.83, 7.07], [-11.09, -0.92, 8.63], [-9.5, -1.83, 10.2], [-11.09, -0.91, 13.25], [-9.5, -1.83, 14.81], [-11.09, -0.91, 16.37], [-9.5, -1.83, 19.46], [-11.09, -0.91, 21.02], [-9.5, -1.83, 22.58], [-11.09, -0.93, 25.63], [-9.5, -1.84, 27.18], [-11.08, -0.92, 28.74], [-11.08, 0.91, 7.07], [-1.58, 4.57, 8.63], [-11.09, 0.91, 10.2], [-1.58, 4.57, 13.25], [-11.09, 0.91, 14.81], [-1.58, 4.57, 16.37], [-11.09, 0.91, 19.46], [-1.58, 4.57, 21.02], [-11.09, 0.91, 22.58], [-1.59, 4.57, 25.63], [-11.08, 0.91, 27.19], [-1.58, 4.55, 28.76], [-1.58, 6.4, 7.07], [-3.17, 7.31, 8.63], [-1.58, 6.4, 10.2], [-3.17, 7.31, 13.25], [-1.58, 6.4, 14.81], [-3.17, 7.31, 16.37], [-1.58, 6.4, 19.46], [-3.17, 7.31, 21.02], [-1.58, 6.4, 22.58], [-3.17, 7.31, 25.63], [-1.59, 6.39, 27.2], [-3.17, 7.32, 28.76], [-6.85, 0.7, 53.41], [-10.89, -2.66, 52.66], [-6.15, 2.89, 52.61], [-7.8, 4.55, 53.24], [-9.91, 2.07, 51.05], [-8.09, 0.23, 51.11], [-8.89, 4.34, 51.05], [-9.08, -2.22, 50.87], [-7.54, 4.78, 49.0], [-11.28, 1.54, 48.87], [-10.49, -2.54, 48.86], [-6.75, 0.48, 48.83], [-9.11, -2.08, 46.88], [-8.88, 4.29, 46.8], [-8.1, 0.19, 46.79], [-9.88, 1.86, 46.71], [-6.73, 0.65, 44.78], [-4.92, -1.21, 44.7], [-11.26, 1.55, 44.69], [-7.5, 4.58, 44.61], [-9.9, 2.0, 42.69], [-8.09, 0.15, 42.6], [-8.88, 4.28, 42.59], [-10.66, 5.94, 42.51], [-7.52, 4.73, 40.59], [-11.25, 1.5, 40.5], [-6.5, 7.01, 40.49], [-6.7, 0.44, 40.41], [-9.1, -2.14, 38.49], [-8.87, 4.23, 38.4], [-8.08, 0.13, 38.39], [-9.87, 1.79, 38.31], [-6.75, 0.58, 36.38], [-12.06, 5.59, 36.33], [-11.26, 1.48, 36.31], [-7.49, 4.52, 36.21], [-9.86, 1.95, 34.31], [-8.03, 0.1, 34.11], [-8.87, 4.24, 34.17], [-10.65, 5.9, 34.15], [-7.81, 4.69, 32.0], [-11.6, 1.4, 32.46], [-12.42, 5.47, 32.55], [-6.78, 0.38, 31.79], [-1.31, 2.07, 53.41], [-5.35, -1.29, 52.66], [-11.69, 1.52, 52.61], [-2.26, 5.92, 53.24], [-4.37, 3.44, 51.05], [-2.55, 1.6, 51.11], [-3.35, 5.71, 51.05], [-3.54, -0.85, 50.87], [-2.0, 6.15, 49.0], [-5.74, 2.91, 48.87], [-4.95, -1.17, 48.86], [-1.21, 1.85, 48.83], [-3.57, -0.71, 46.88], [-3.34, 5.66, 46.8], [-2.55, 1.56, 46.79], [-4.33, 3.23, 46.71], [-1.19, 2.02, 44.78], [-10.47, -2.58, 44.7], [-5.72, 2.92, 44.69], [-1.96, 5.95, 44.61], [-4.35, 3.38, 42.69], [-2.54, 1.52, 42.6], [-3.34, 5.65, 42.59], [-5.12, 7.31, 42.51], [-1.98, 6.1, 40.59], [-5.71, 2.87, 40.5], [-12.05, 5.63, 40.49], [-1.16, 1.81, 40.41], [-3.56, -0.77, 38.49], [-3.33, 5.6, 38.4], [-2.54, 1.5, 38.39], [-4.32, 3.17, 38.31], [-1.21, 1.96, 36.38], [-6.51, 6.96, 36.33], [-5.7, 2.85, 36.3], [-1.96, 5.89, 36.2], [-4.32, 3.32, 34.3], [-2.48, 1.48, 34.11], [-3.32, 5.6, 34.14], [-5.1, 7.27, 34.14], [-2.24, 6.02, 31.97], [-6.08, 2.81, 32.46], [-6.89, 6.87, 32.55], [-1.24, 1.72, 31.79]], "relaxed_positions_A": [[-7.92, 0.91, 7.07], [-9.5, 1.83, 8.63], [-7.92, 0.91, 10.2], [-9.5, 1.83, 13.25], [-7.92, 0.91, 14.81], [-9.5, 1.83, 16.37], [-7.92, 0.91, 19.46], [-9.5, 1.83, 21.02], [-7.92, 0.91, 22.58], [-9.5, 1.82, 25.64], [-7.92, 0.9, 27.2], [-9.5, 1.82, 28.77], [-9.5, 3.66, 7.07], [-11.09, 4.57, 8.63], [-9.5, 3.66, 10.2], [-11.09, 4.57, 13.25], [-9.5, 3.66, 14.81], [-11.09, 4.57, 16.37], [-9.5, 3.66, 19.46], [-11.09, 4.57, 21.02], [-9.5, 3.66, 22.58], [-11.09, 4.56, 25.64], [-9.5, 3.65, 27.19], [-11.08, 4.57, 28.77], [-4.75, 0.91, 7.07], [-6.34, 1.83, 8.63], [-4.75, 0.91, 10.2], [-6.33, 1.83, 13.25], [-4.75, 0.91, 14.81], [-6.33, 1.83, 16.37], [-4.75, 0.91, 19.46], [-6.33, 1.83, 21.02], [-4.75, 0.91, 22.58], [-6.34, 1.82, 25.63], [-4.75, 0.91, 27.2], [-6.33, 1.83, 28.75], [-6.33, 3.66, 7.07], [-7.92, 4.57, 8.63], [-6.33, 3.66, 10.2], [-7.92, 4.57, 13.25], [-6.33, 3.66, 14.81], [-7.92, 4.57, 16.37], [-6.33, 3.66, 19.46], [-7.92, 4.57, 21.02], [-6.33, 3.66, 22.58], [-7.92, 4.56, 25.62], [-6.34, 3.65, 27.18], [-7.92, 4.56, 28.73], [-7.92, 6.4, 7.07], [-7.92, -0.92, 8.63], [-7.92, 6.4, 10.2], [-7.92, -0.91, 13.25], [-7.92, 6.4, 14.81], [-7.92, -0.91, 16.37], [-7.92, 6.4, 19.46], [-7.92, -0.91, 21.02], [-7.92, 6.4, 22.58], [-7.92, -0.92, 25.63], [-7.92, 6.39, 27.19], [-7.92, -0.93, 28.76], [-1.58, 0.91, 7.07], [-3.17, 1.83, 8.63], [-1.58, 0.91, 10.2], [-3.17, 1.83, 13.25], [-1.58, 0.91, 14.81], [-3.17, 1.83, 16.37], [-1.58, 0.91, 19.46], [-3.17, 1.83, 21.02], [-1.58, 0.91, 22.58], [-3.17, 1.82, 25.64], [-1.59, 0.91, 27.2], [-3.17, 1.82, 28.77], [-3.17, 3.66, 7.07], [-4.75, 4.57, 8.63], [-3.17, 3.66, 10.2], [-4.75, 4.57, 13.25], [-3.17, 3.66, 14.81], [-4.75, 4.57, 16.37], [-3.17, 3.66, 19.46], [-4.75, 4.57, 21.02], [-3.17, 3.66, 22.58], [-4.74, 4.57, 25.64], [-3.17, 3.65, 27.21], [-4.76, 4.56, 28.77], [-4.75, 6.4, 7.07], [-4.75, -0.92, 8.63], [-4.75, 6.4, 10.2], [-4.75, -0.91, 13.25], [-4.75, 6.4, 14.81], [-4.75, -0.91, 16.37], [-4.75, 6.4, 19.46], [-4.75, -0.91, 21.02], [-4.75, 6.4, 22.58], [-4.75, -0.92, 25.64], [-4.75, 6.39, 27.21], [-4.76, -0.92, 28.77], [-9.5, -1.83, 7.07], [-11.09, -0.92, 8.63], [-9.5, -1.83, 10.2], [-11.09, -0.91, 13.25], [-9.5, -1.83, 14.81], [-11.09, -0.91, 16.37], [-9.5, -1.83, 19.46], [-11.09, -0.91, 21.02], [-9.5, -1.83, 22.58], [-11.09, -0.92, 25.63], [-9.5, -1.84, 27.19], [-11.08, -0.92, 28.75], [-11.08, 0.91, 7.07], [-1.58, 4.57, 8.63], [-11.09, 0.91, 10.2], [-1.58, 4.57, 13.25], [-11.09, 0.91, 14.81], [-1.58, 4.57, 16.37], [-11.09, 0.91, 19.46], [-1.58, 4.57, 21.02], [-11.09, 0.91, 22.58], [-1.59, 4.57, 25.64], [-11.08, 0.9, 27.2], [-1.58, 4.56, 28.76], [-1.58, 6.4, 7.07], [-3.17, 7.31, 8.63], [-1.58, 6.4, 10.2], [-3.17, 7.31, 13.25], [-1.58, 6.4, 14.81], [-3.17, 7.31, 16.37], [-1.58, 6.4, 19.46], [-3.17, 7.31, 21.02], [-1.58, 6.4, 22.58], [-3.17, 7.31, 25.64], [-1.59, 6.39, 27.21], [-3.17, 7.32, 28.77], [-6.84, 0.69, 53.45], [-10.88, -2.67, 52.71], [-6.14, 2.89, 52.65], [-7.79, 4.54, 53.29], [-9.91, 2.07, 51.1], [-8.08, 0.22, 51.15], [-8.88, 4.33, 51.1], [-9.07, -2.23, 50.91], [-7.54, 4.78, 49.04], [-11.28, 1.53, 48.91], [-10.48, -2.55, 48.91], [-6.74, 0.47, 48.87], [-9.1, -2.09, 46.93], [-8.88, 4.28, 46.84], [-8.09, 0.19, 46.83], [-9.87, 1.85, 46.75], [-6.72, 0.64, 44.83], [-4.91, -1.22, 44.75], [-11.25, 1.54, 44.73], [-7.49, 4.58, 44.65], [-9.89, 2.0, 42.73], [-8.08, 0.14, 42.65], [-8.87, 4.27, 42.64], [-10.65, 5.93, 42.55], [-7.51, 4.72, 40.63], [-11.24, 1.5, 40.55], [-6.49, 7.0, 40.54], [-6.69, 0.43, 40.45], [-9.09, -2.15, 38.53], [-8.86, 4.22, 38.45], [-8.07, 0.13, 38.44], [-9.86, 1.79, 38.36], [-6.75, 0.59, 36.4], [-12.06, 5.59, 36.38], [-11.24, 1.48, 36.35], [-7.49, 4.52, 36.25], [-9.87, 1.96, 34.34], [-8.04, 0.11, 34.14], [-8.86, 4.23, 34.21], [-10.64, 5.9, 34.2], [-7.81, 4.68, 32.02], [-11.62, 1.41, 32.49], [-12.43, 5.46, 32.63], [-6.79, 0.37, 31.83], [-1.3, 2.06, 53.45], [-5.34, -1.3, 52.71], [-11.68, 1.52, 52.65], [-2.25, 5.91, 53.29], [-4.36, 3.44, 51.1], [-2.54, 1.59, 51.15], [-3.34, 5.71, 51.1], [-3.53, -0.86, 50.91], [-1.99, 6.15, 49.04], [-5.73, 2.9, 48.91], [-4.94, -1.18, 48.91], [-1.2, 1.84, 48.87], [-3.56, -0.72, 46.93], [-3.33, 5.66, 46.84], [-2.54, 1.56, 46.83], [-4.33, 3.22, 46.75], [-1.18, 2.01, 44.83], [-10.46, -2.59, 44.75], [-5.71, 2.91, 44.73], [-1.95, 5.95, 44.65], [-4.34, 3.37, 42.73], [-2.53, 1.51, 42.65], [-3.33, 5.64, 42.64], [-5.11, 7.3, 42.55], [-1.97, 6.1, 40.63], [-5.7, 2.87, 40.55], [-12.04, 5.63, 40.54], [-1.15, 1.8, 40.45], [-3.55, -0.78, 38.53], [-3.32, 5.6, 38.45], [-2.53, 1.5, 38.44], [-4.31, 3.16, 38.36], [-1.21, 1.96, 36.4], [-6.51, 6.96, 36.37], [-5.7, 2.85, 36.35], [-1.95, 5.89, 36.24], [-4.33, 3.34, 34.33], [-2.5, 1.49, 34.14], [-3.31, 5.61, 34.18], [-5.1, 7.28, 34.18], [-2.25, 6.03, 31.99], [-6.09, 2.8, 32.49], [-6.9, 6.86, 32.63], [-1.23, 1.72, 31.83]], "largest_force_eV_per_A": 0.033}, "run_times": ["structure search with the learned potential PET-MAD and D3 (220 atoms): 340 s on 16 vCPUs (AMD EPYC).", "r²SCAN+rVV10 potentials and edges of a bulk crystal in our DFT code, 2 runs (4 to 6 atoms): 4 to 7 s each on 16 vCPUs (AMD EPYC).", "HSE06 band edges of a bulk crystal in our DFT code, 2 runs (4 to 6 atoms): 7 to 10 s each on 16 vCPUs (AMD EPYC).", "r²SCAN+rVV10 relaxation of a slab in our DFT code, 3 runs (88 to 220 atoms): 54 to 356 s each on 16 vCPUs (AMD EPYC).", "r²SCAN+rVV10 single point of a slab in our DFT code, 3 runs (88 to 220 atoms): 77 to 1,337 s each on 16 vCPUs (AMD EPYC, Intel Xeon)."]}